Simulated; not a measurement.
{"formula": "CsCmTe2", "space_group": "R-3m", "property": "magnetic ordering temperature, exchange couplings and magnons", "method": {"name": "r²SCAN+rVV10 fit to collinear orders' energies, with a classical Monte Carlo", "program": "The DFT code and UppASD 6.0.2", "known_error": "Our tests had too few crystals with such spins to give its error."}, "notes": ["These values belong to the calculated collinear order, which may well not be the real one, and another order would have others.", "The couplings are from the energies of collinear orders, with the relaxed crystal held. 14 runs were made, in cells of up to 16 atoms. The k-meshes have 15 to 32 points.", "The Curie–Weiss temperature is much rougher than an ordering temperature, and can have the wrong sign where couplings compete.", "With the same couplings, quantum spins S would have mean-field and Curie–Weiss temperatures (S + 1)/S times as large as these classical ones.", "The remaining notes are on the crystal's structure and ground state.", "Nearly all the compounds of Cm from which the hull is built are copies of like elements' compounds, so a missing competing phase is likelier than usual.", "The gap in r²SCAN+rVV10 is typically 20 to 30% too narrow, by our tests.", "With spin–orbit coupling a gap in r²SCAN+rVV10 is usually too narrow, so it needn't be nearer the real one than the gap without.", "r²SCAN+rVV10 can choose the wrong magnetic order, or give one to a crystal that really has none."], "caution": "Some of these results are doubtful; see the notes after them.", "structure": {"cell": {"a": 4.579, "c": 26.592}, "sites": [["Cs", "3a", 0, 0, 0], ["Cm", "3b", 0, 0, 0.5], ["Te", "6c", 0, 0, 0.2314]], "relaxed_in": "r²SCAN+rVV10", "starting_structure": "a guess, made by putting other elements into another crystal's structure, with its cell estimated from like compounds, by learned potentials and a fit to DFT's volumes"}, "values": {"neel_temperature_K": null}, "ground_state": {"method": "r²SCAN+rVV10", "program": "dft", "energy_above_hull_meV_per_atom": 0, "magnetic_order": "antiferromagnetic"}, "notes_on_the_results": {"notes": ["Because of the f moments of Cm, none of the figures below is given as a value.", "They are fitted to E = −Σ J e·e over pairs of unit vectors, so a positive J favours parallel spins. There are 4 couplings, out to 9.2 Å, which take in those of longer bonds. Of the couplings, 1 is too small to tell from none, and taken as none. The fit misses the energies by 0.04 meV per spin, where those energies span 4.3 meV per spin. So large a misfit could hide weak couplings that matter, so the results are rough. The spins are Cm 7.0 μB, by the orders' net moments. Spin–orbit coupling is left out, and the functional describes the f moments of Cm badly, so what follows may be far from the truth. One of the orders lies 0.39 meV per spin below the calculated order.", "The chief couplings in meV, each with the first atom's number of such neighbours and how their spins lie: Cm–Cm −0.96 (6 at 4.58 Å, 67% opposed), −0.06 (6 at 9.16 Å, parallel), −0.04 (6 at 9.25 Å, 33% opposed).", "All of one atom's couplings add up to: Cm +1.48 meV. In such a sum each counts as positive where it favours this order. In the model, parallel spins lie 3.9 meV per spin above this order, with the structure held.", "Cooled in UppASD, the model ends in a spiral or canted state, 0.80 meV per spin below this order. That gain is 52.0% of the cooled state's energy. In that state the Cm–Cm pairs at 4.58 Å that are parallel in this order have a mean cosine of −0.50, and the Cm–Cm pairs at 4.58 Å that are opposed in this order have a mean cosine of −0.50.", "In a classical Monte Carlo (UppASD) the cooled state orders at 4.1 K, against 12 K in mean field. That state isn't the collinear order that was calculated. In one direction its order has next to no stiffness, since its layers or chains are hardly coupled or since couplings cancel, and a lone layer or chain of such spins never quite orders. So the Monte Carlo's figure is only an estimate: the temperature at which the order spreads across the finite sample that was simulated, or across one of its layers. Whether and where the real crystal orders would depend on its anisotropy and on quantum fluctuations, which are left out. The Curie–Weiss temperature is −25 K for these classical spins."]}, "run_times": {"this_property": ["r²SCAN+rVV10 single point, 8 runs (spin-polarised): from 41 s (8 atoms, 25 k-points) to 2.2 min (16 atoms, 15 k-points) on 4 vCPUs (Intel Xeon), summing to 9.5 min.", "r²SCAN+rVV10 single point, 6 runs (16 atoms, spin-polarised): from 18 s (24 k-points) to 65 s (16 k-points) on 16 vCPUs, summing to 4.7 min.", "UppASD, classical Heisenberg Monte Carlo temperature scan with the model's ground state (2 spins and 18 couplings per cell, supercells of some thousands of spins): 45 s on 16 vCPUs (AMD EPYC).", "Together these used 2.1 vCPU-hours."]}}